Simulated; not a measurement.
{"formula": "Fr2LiPd3F12", "space_group": "R-3m", "property": "Bader charges", "method": {"name": "r²SCAN, with Bader's analysis of the density", "program": "our DFT code", "known_error": "In our tests on over 100 crystals, our DFT code's and VASP's mean charges of an element differed by 0.01 e in the median, and by about 0.3 e at most, in perchlorates, where our DFT code's match a calculation with all the electrons."}, "notes": ["A Bader charge is not an oxidation state: in a salt it's usually smaller, and in an alloy it also counts how the atoms share the space.", "Our own script averages the atoms' charges, and gives any maximum of the density on a bond between two like atoms of a non-metal or metalloid to those atoms.", "The values leave out spin–orbit coupling.", "The remaining notes are on the crystal's structure and ground state.", "Nearly all the compounds of Fr from which the hull is built are copies of like elements' compounds, so a missing competing phase is likelier than usual.", "r²SCAN can choose the wrong magnetic order, or give one to a crystal that really has none."], "caution": "The crystal's structure or ground state is in some doubt; see the notes after the results.", "values": {"mean_charges_e": {"Fr": 0.96, "Li": 0.93, "Pd": 1.62, "F": -0.64}, "mean_basin_volumes_Å3": {"Fr": 41.7, "Li": 3.0, "Pd": 12.2, "F": 14.5}}, "structure": {"cell": {"a": 7.652, "c": 17.572}, "sites": [["Fr", "6c", 0, 0, 0.3687], ["Li", "3a", 0, 0, 0], ["Pd", "9d", 0.5, 0, 0.5], ["F", "18h", 0.131, 0.869, 0.194], ["F", "18h", 0.1291, 0.8709, 0.9388]], "relaxed_in": "r²SCAN", "starting_structure": "a guess, made by putting other elements into another crystal's structure, with its cell estimated from like compounds, by learned potentials and a fit to DFT's volumes"}, "ground_state": {"method": "r²SCAN", "program": "our DFT code", "energy_above_hull_meV_per_atom": 13, "magnetic_order": "ferrimagnetic", "kind_of_order_is_decided_in_this_method": false}, "notes_on_the_results": {"notes": ["The remaining notes are on the crystal's structure and ground state.", "The magnetic order is undecided, since the lowest states are too close to rank with confidence.", "The gap depends on the order: in r²SCAN and on the same k-points, another state, with opposed spins and no net moment, has a gap that is 0.15 eV wider.", "In its magnetic order, a distortion strains the crystal by up to 1.4% and shifts atoms by up to 0.06 Å, which is averaged out in the structure that is given.", "Without a U, the gap in r²SCAN of a compound with moments on an open d shell can be several times too narrow."]}, "run_times": {"this_property": ["Our DFT code, r²SCAN single point with Bader charges (18 atoms, 6×6×6 k-mesh, spin-polarised): 52 s on 16 vCPUs (Intel Xeon)."]}}